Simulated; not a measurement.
{"material": "amorphous Si₄₉Mg₄₃Ti₈ oxynitride with 23% N", "family": "silicate, aluminate and oxynitride glasses", "design": {"Al": 0, "Mg": 43, "Sr": 0, "La": 0, "Y": 0, "Sc": 0, "Ta": 0, "Ti": 8, "nitrogen": 23}, "nominal_atomic_percent": {"Si": 20.35, "Mg": 17.86, "Ti": 3.32, "O": 45.02, "N": 13.45}, "method": "One small cell of this glass, which a learned potential quenched from the melt. r²SCAN in the DFT code relaxed the atoms without spin, in a cell whose volume the potential had set, and HSE06 was run on the result. A gap lies between a cell's highest filled and lowest empty levels at Γ, so tail and defect states count. The formation energy is from the elements' crystals and O₂ and N₂ molecules, with no correction. The quench is many orders of magnitude faster than any real melt's, and the glass has no hydrogen or pores, so a deposited film may be denser or lighter. This composition may crystallise, unmix or lose nitrogen when it is really melted.", "check_against_measurements": "None of these values has been checked against measurements.", "atoms_in_the_cell": {"Mg": 14, "N": 10, "O": 35, "Si": 15, "Ti": 3}, "shows_crystalline_order": false, "formation_energy_ev_per_atom": -2.494, "r2scan_gap_ev": 2.447, "hse06_gap_ev": 3.608, "relaxation": {"converged": true, "steps": 8, "energy_change_ev": -0.151, "largest_force_left_ev_per_angstrom": 0.02}, "structure_from_the_learned_potential": {"cubic_cell_side_angstrom": 9.77, "positions_angstrom": {"Mg": [[8.99, 7.588, 7.121], [3.693, 3.128, 1.773], [8.808, 1.105, 8.091], [1.022, 8.931, 9.455], [1.381, 8.899, 3.152], [0.579, 2.065, 1.073], [7.664, 3.729, 2.512], [8.86, 5.945, 4.617], [0.713, 6.388, 2.028], [8.03, 4.892, 9.37], [5.828, 0.541, 7.291], [1.811, 9.059, 6.273], [2.812, 6.308, 4.238], [2.449, 1.536, 8.647]], "N": [[5.104, 4.525, 5.086], [7.631, 7.549, 5.535], [5.328, 6.72, 7.139], [6.833, 1.864, 8.597], [7.211, 6.781, 9.267], [6.38, 2.212, 6.097], [4.113, 1.815, 4.535], [8.074, 0.216, 3.862], [4.479, 7.274, 0.372], [4.303, 5.261, 2.541]], "O": [[0.632, 1.17, 9.107], [5.028, 3.985, 7.66], [8.707, 8.907, 8.595], [0.226, 0.203, 1.894], [1.765, 2.901, 2.511], [2.646, 1.11, 6.753], [6.498, 2.673, 3.616], [1.713, 3.144, 5.139], [0.971, 5.231, 3.653], [2.552, 3.11, 0.037], [6.812, 3.783, 0.758], [9.041, 1.746, 6.277], [2.023, 0.553, 4.302], [7.881, 1.647, 1.458], [5.39, 9.157, 5.729], [9.545, 7.674, 3.583], [7.708, 4.283, 7.563], [5.116, 1.621, 0.936], [5.237, 6.987, 4.395], [7.165, 5.41, 3.399], [2.262, 5.578, 0.793], [0.29, 6.099, 6.224], [4.471, 9.294, 2.558], [9.726, 8.981, 5.867], [9.688, 7.369, 0.564], [5.574, 8.988, 8.734], [3.01, 5.648, 6.308], [7.584, 8.859, 1.329], [1.47, 4.91, 8.183], [0.052, 4.146, 0.527], [9.154, 3.183, 3.768], [2.909, 9.714, 0.038], [1.641, 7.644, 7.76], [2.487, 7.343, 2.398], [2.923, 8.165, 4.922]], "Si": [[5.969, 7.604, 5.753], [1.613, 6.119, 7.132], [8.689, 8.604, 4.684], [5.556, 5.507, 3.698], [3.552, 6.397, 1.49], [6.584, 2.194, 0.468], [8.386, 0.23, 2.188], [5.64, 7.293, 8.829], [1.561, 4.398, 9.69], [8.232, 7.956, 0.104], [5.427, 2.83, 4.829], [4.633, 5.205, 6.616], [6.557, 3.191, 7.508], [2.574, 1.774, 5.245], [0.988, 3.597, 3.742]], "Ti": [[4.062, 9.516, 4.29], [8.046, 1.917, 4.903], [4.504, 9.317, 0.663]]}}, "structure_relaxed_by_dft": {"cubic_cell_side_angstrom": 9.77, "positions_angstrom": {"Mg": [[8.957, 7.581, 7.161], [3.689, 3.08, 1.846], [8.806, 1.097, 8.089], [0.984, 8.947, 9.487], [1.408, 8.891, 3.185], [0.599, 2.047, 1.07], [7.658, 3.75, 2.494], [8.849, 5.951, 4.65], [0.72, 6.388, 2.04], [8.01, 4.876, 9.33], [5.828, 0.55, 7.281], [1.836, 9.045, 6.289], [2.859, 6.289, 4.212], [2.449, 1.596, 8.615]], "N": [[5.13, 4.54, 5.077], [7.626, 7.581, 5.558], [5.331, 6.72, 7.123], [6.843, 1.863, 8.58], [7.209, 6.78, 9.237], [6.376, 2.219, 6.067], [4.092, 1.851, 4.481], [8.141, 0.236, 3.873], [4.469, 7.276, 0.35], [4.294, 5.266, 2.557]], "O": [[0.652, 1.179, 9.081], [5.007, 3.978, 7.644], [8.731, 8.915, 8.652], [0.251, 0.171, 1.871], [1.746, 2.874, 2.539], [2.695, 1.13, 6.746], [6.482, 2.714, 3.586], [1.683, 3.148, 5.165], [0.992, 5.228, 3.652], [2.545, 3.096, 0.08], [6.817, 3.768, 0.74], [8.99, 1.722, 6.253], [2.022, 0.555, 4.352], [7.921, 1.625, 1.423], [5.361, 9.166, 5.719], [9.573, 7.675, 3.638], [7.684, 4.291, 7.533], [5.142, 1.586, 0.931], [5.235, 7.004, 4.376], [7.18, 5.432, 3.39], [2.263, 5.553, 0.818], [0.279, 6.104, 6.254], [4.364, 9.29, 2.558], [9.739, 8.971, 5.932], [9.679, 7.33, 0.577], [5.559, 8.985, 8.727], [3.008, 5.644, 6.304], [7.595, 8.822, 1.362], [1.481, 4.904, 8.207], [0.05, 4.124, 0.527], [9.143, 3.213, 3.771], [2.912, 9.747, 0.029], [1.667, 7.636, 7.775], [2.479, 7.337, 2.375], [2.884, 8.177, 4.849]], "Si": [[5.96, 7.615, 5.739], [1.617, 6.116, 7.147], [8.72, 8.624, 4.724], [5.572, 5.527, 3.692], [3.55, 6.394, 1.483], [6.598, 2.178, 0.454], [8.405, 0.214, 2.182], [5.636, 7.294, 8.807], [1.564, 4.385, 9.714], [8.227, 7.931, 0.121], [5.425, 2.839, 4.805], [4.638, 5.206, 6.603], [6.551, 3.186, 7.487], [2.579, 1.8, 5.241], [0.982, 3.599, 3.754]], "Ti": [[4.038, 9.531, 4.283], [8.044, 1.937, 4.868], [4.486, 9.308, 0.647]]}}, "run_times": ["a learned potential's quench at 7 K/ps in LAMMPS, 4 melts to a run, 4 runs (400 to 402 atoms): 3,833 to 3,956 s each on 4 vCPUs (AMD EPYC).", "a learned potential's quench of 6 small cells in LAMMPS (77 atoms): 234 s on 4 vCPUs (AMD EPYC).", "r²SCAN relaxation, 6 runs (77 to 82 atoms): 15 to 92 s each on 16 vCPUs (AMD EPYC, Intel Xeon).", "r²SCAN single point, 6 runs (77 to 82 atoms): 7 to 18 s each on 16 vCPUs (Intel Xeon).", "HSE06 single point, 6 runs (77 to 82 atoms): 21 to 30 s each on 16 vCPUs (Intel Xeon)."]}